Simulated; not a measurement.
{"series": "Adsorption of the hydrogen halides on GaN(10-10), with one NH₂ on each top Ga and one H on each top N", "what_changes": "the halogen", "about": "These values are gathered from the members' own records, and the series may have further members that aren't given here. A pair of members is compared in the methods that have both. The methods disagree on it if two put it in opposite orders, each by more than any stated margin, and it's otherwise too close to tell if one is within that margin. Signs are counted likewise. A percentage is null where the mean size is within the margin. Agreement between methods doesn't show that they're right.", "quantities": [{"quantity": "adsorption energy, in eV", "methods_and_checks": ["Plane-wave PAW DFT, with one adsorbate in a periodic slab's cell. A learned potential proposed the poses, r²SCAN+rVV10 relaxed the best, and the other functionals took its lowest structure, which they relaxed again on metals and left as it was elsewhere, so another form may be lower in them. Each value is for the lowest structure found in which the adsorbate stays whole, counted from the clean slab and the free adsorbate, and is negative for binding. A member that reacted in every start, or in effect in its lowest structure, is missing. Reactions weren't searched for and no barrier was calculated, so a member with no remark on a lower product may be only metastable too. Members can also differ in their cell, as each one's coverage shows, and unlike surfaces in their slab's thickness and in how fully they're ended."], "members": [{"member": "HF", "note": "1.0 per nm²; hydrogen-bonded; the search also met a lower product of a reaction, at -1.16 eV in r²SCAN+rVV10; its class is unchecked against measurements", "r²SCAN+rVV10": -0.65, "rev-vdW-DF2": -0.56, "RPBE-D3": -0.55, "HSE06-D3": -0.57, "ωB97M-V": -0.52}, {"member": "HCl", "note": "1.0 per nm²; no bond to the surface; the search also met a lower product of a reaction, at -1.64 eV in r²SCAN+rVV10; its class is unchecked against measurements", "r²SCAN+rVV10": -0.21, "rev-vdW-DF2": -0.17, "RPBE-D3": -0.19, "HSE06-D3": -0.21, "ωB97M-V": -0.2}, {"member": "HBr", "note": "1.0 per nm²; no bond to the surface; the search also met a lower product of a reaction, at -1.81 eV in r²SCAN+rVV10; its class is unchecked against measurements", "r²SCAN+rVV10": -0.27, "rev-vdW-DF2": -0.23, "RPBE-D3": -0.27, "HSE06-D3": -0.3, "ωB97M-V": -0.26}], "agreement": {"margin": 0.05, "all methods": {"on_each_member's_sign": {"agree": 3, "disagree": 0}, "on_each_pair's_order": {"agree": 3, "disagree": 0}}, "rev-vdW-DF2 against r²SCAN+rVV10": {"on_each_member's_sign": {"agree": 3, "disagree": 0}, "on_each_pair's_order": {"agree": 3, "disagree": 0}, "mean_difference": 0.0567, "mean_absolute_difference_as_percent_of_the_mean_size": 15.0, "mean_absolute_difference_in_changes_between_members_as_percent_of_their_mean_size": 11.4}, "RPBE-D3 against r²SCAN+rVV10": {"on_each_member's_sign": {"agree": 3, "disagree": 0}, "on_each_pair's_order": {"agree": 3, "disagree": 0}, "mean_difference": 0.04, "mean_absolute_difference_as_percent_of_the_mean_size": 10.6, "mean_absolute_difference_in_changes_between_members_as_percent_of_their_mean_size": 22.7}, "HSE06-D3 against r²SCAN+rVV10": {"on_each_member's_sign": {"agree": 3, "disagree": 0}, "on_each_pair's_order": {"agree": 3, "disagree": 0}, "mean_difference": 0.0167, "mean_absolute_difference_as_percent_of_the_mean_size": 9.7, "mean_absolute_difference_in_changes_between_members_as_percent_of_their_mean_size": 25.0}, "ωB97M-V against r²SCAN+rVV10": {"on_each_member's_sign": {"agree": 3, "disagree": 0}, "on_each_pair's_order": {"agree": 3, "disagree": 0}, "mean_difference": 0.05, "mean_absolute_difference_as_percent_of_the_mean_size": 13.3, "mean_absolute_difference_in_changes_between_members_as_percent_of_their_mean_size": 27.3}}}]}